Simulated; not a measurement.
{"formula": "Mn6Ga5", "space_group": "P6_3/mmc", "property": "magnetic ground state among collinear orders", "method": {"name": "r²SCAN", "program": "dft", "known_error": "On metals of V to Ni other than oxides and halides in our tests, it told rightly whether a magnet has a net moment or is an antiferromagnet in 82 of 96, made strong magnets' net moments 14% too large on average, and gave moments to 13 of 22 that have no magnetic order. Its competing phases and elements may have used any of our builds. Put on one zero, their energies agreed within 0.13 meV per atom in nine of ten, but about one magnetic run in fifty ended in another state."}, "notes": ["The moments are spins alone, and a site's is that within a sphere whose radius is about 0.4 of its atom's shortest bond.", "A label such as Mn1 counts that element's sites, in the structure's order.", "Plain r²SCAN's moments in the antiferromagnetic metals that we tested were about right where the measured ones are large, but 1 to 2 μB too high where those are about 2 μB or less. Plain r²SCAN also gives moments, small or large, to many metals that have no magnetic order.", "r²SCAN's large moments on Mn made several metals' volumes over 5% too large in our tests."], "caution": "Some of these results are doubtful; see the notes after them.", "structure": {"cell": {"a": 8.381, "c": 5.334}, "sites": [["Mn", "6g", 0.5, 0, 0], ["Mn", "6h", 0.1552, 0.3104, 0.25], ["Ga", "2a", 0, 0, 0], ["Ga", "2c", "1/3", "2/3", 0.25], ["Ga", "6h", 0.7988, 0.5976, 0.25]], "relaxed_in": "r²SCAN", "starting_structure": "a guess, made by putting other elements into another crystal's structure, and relaxing or resizing it with learned potentials"}, "values": {"magnetic_order": "antiferromagnetic", "kind_of_order_is_decided_in_this_method": true, "net_moment_μB_per_formula_unit": 0.0, "site_moments_μB": {"Mn1": [3.45, -3.45], "Mn2": {"from": -3.67, "to": 3.67}, "Ga1": [0.11, -0.11], "Ga2": [0.1, -0.1, 0.01, -0.01], "Ga3": [0.14, -0.14, 0.05, -0.05]}, "list_of_orders": [{"order": "the ground state's order (spins opposed in none of the Mn1–Mn1 pairs at 2.67 Å, 1/3 of the Mn1–Mn2 pairs at 2.85 Å, none of the Mn2–Mn2 pairs at 3.49 Å and 1/3 of the Mn1–Mn1 pairs at 4.20 Å)", "energy_meV_per_magnetic_atom": -3.7}, {"order": "parallel spins", "energy_meV_per_magnetic_atom": 0}, {"order": "spins opposed in none of the Mn1–Mn1 pairs at 2.67 Å, 1/3 of the Mn1–Mn2 pairs at 2.85 Å, 1/3 of the Mn2–Mn2 pairs at 3.49 Å and 2/3 of the Mn1–Mn1 pairs at 4.20 Å", "energy_meV_per_magnetic_atom": 16.7}, {"order": "spins opposed in all of the Mn1–Mn1 pairs at 2.67 Å, half of the Mn1–Mn2 pairs at 2.85 Å, 1/3 of the Mn2–Mn2 pairs at 3.49 Å and none of the Mn1–Mn1 pairs at 4.20 Å", "energy_meV_per_magnetic_atom": 50}]}, "ground_state": {"method": "r²SCAN", "program": "dft", "energy_above_hull_meV_per_atom": 32}, "notes_on_the_results": {"notes": ["By their coarse meshes of k-points, the list's energies can be several meV off.", "Learned potentials relaxed some other structures of this formula and put them higher, and DFT didn't calculate them, so one may still be lower.", "Spins are parallel out to 2.67 Å, and opposed in 1/3 of the Mn1–Mn2 pairs at 2.84 Å and in none of the Mn2–Mn2 pairs at 3.49 Å.", "This is the lowest state found from 13 collinear starts. The list's distances and energies, per Mn, are from rougher runs with fewer k-points, on the structure relaxed from parallel spins. With the two compared states relaxed and with the full k-points, this state lies 8.6 meV per Mn below parallel spins. The list leaves out further states, from +20 up.", "In its magnetic order, a distortion strains the crystal by up to 0.5% and shifts atoms by up to 0.06 Å, which is averaged out in the structure that is given."]}}